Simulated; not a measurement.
{"series": "Wet etching by HF with acetic acid, with 3 further water molecules: Si–OSiH₃, with F or CH₃ on the centre", "what_changes": "the number of CH₃ groups on the centre", "about": "These values are gathered from the members' own records, and the series may have further members that aren't given here. A pair of members is compared in the methods that have both. The methods disagree on it if two put it in opposite orders, each by more than any stated margin, and it's otherwise too close to tell if one is within that margin. Signs are counted likewise. A percentage is null where the mean size is within the margin. Agreement between methods doesn't show that they're right.", "quantities": [{"quantity": "the free-energy barrier at 25 °C, in kJ/mol, as the largest rise from the separate reactants, their complex or an intermediate", "methods_and_checks": ["Each cluster is a free molecule, whose name gives the bond that breaks after a dash, or as atoms 1 and 2 of its SMILES, and one step's rate isn't a film's etch rate. The functionals' values are def2-TZVPD single points by PySCF 2.15.1, in SMD water unless another continuum is named, on B3LYP-D4's structures, which a learned potential proposed, and with B3LYP-D4's vibrations. Any CCSD(T) is Psi4 1.11's DLPNO, with MP2's correction to the basis limit and ωB97M-V's solvation. The separate reactants are the cluster alone, and the etchant with its waters, each at 1 mol/L but for water, which is pure. Every method's barrier is along the path whose top is the lowest found by ωB97M-V, though it may start from a minimum beside that path, and every method's highest free energy is on that same path, which needn't be the lowest by the other methods. These calculations missed their check against measurements. ωB97M-V's barriers are 13 kJ/mol (17%) off on average for molecules in water, and order 49 of 53 clearly different pairs rightly, but its differences are about as far off as the measured ones are large. Against films' etch rates it's 27 kJ/mol (30%) off for Si, Ge and their compounds, and 44 (54%) too low for metals' oxides. It orders only 24 of 35 clear pairs of films rightly, and wrongly makes nitride faster than silica in dilute HF, and Ge slower than Si in H₂O₂.", "The etchant's parts start together, and the cost of bringing them together from a dilute bath is left out."], "members": [{"member": "SiF₃–OSiH₃", "note": "Associative. Its zero leaves out the coming together of C₂H₄O₂ and HF from a dilute bath, whose free energy is +5 kJ/mol by ωB97M-V at 1 mol/L, from three waters round each.", "ωB97M-V": 28.0, "PBE0-D3(BJ)": 30.9, "r²SCAN-D4": 23.7, "LC-ωPBE-D3(BJ)": 30.2, "ωB97M-V in C-PCM": 38.7}, {"member": "Si(CH₃)₃–OSiH₃", "note": "Direct. Its zero leaves out the coming together of C₂H₄O₂ and HF from a dilute bath, whose free energy is +5 kJ/mol by ωB97M-V at 1 mol/L, from three waters round each.", "ωB97M-V": 91.9, "PBE0-D3(BJ)": 98.0, "r²SCAN-D4": 92.0, "LC-ωPBE-D3(BJ)": 94.5, "ωB97M-V in C-PCM": 108.7}], "agreement": {"margin": 4.0, "all methods": {"on_each_member's_sign": {"agree": 2, "disagree": 0}, "on_each_pair's_order": {"agree": 1, "disagree": 0}}, "PBE0-D3(BJ) against ωB97M-V": {"on_each_member's_sign": {"agree": 2, "disagree": 0}, "on_each_pair's_order": {"agree": 1, "disagree": 0}, "mean_difference": 4.5, "mean_absolute_difference_as_percent_of_the_mean_size": 7.5, "mean_absolute_difference_in_changes_between_members_as_percent_of_their_mean_size": 5.0}, "r²SCAN-D4 against ωB97M-V": {"on_each_member's_sign": {"agree": 2, "disagree": 0}, "on_each_pair's_order": {"agree": 1, "disagree": 0}, "mean_difference": -2.1, "mean_absolute_difference_as_percent_of_the_mean_size": 3.7, "mean_absolute_difference_in_changes_between_members_as_percent_of_their_mean_size": 6.9}, "LC-ωPBE-D3(BJ) against ωB97M-V": {"on_each_member's_sign": {"agree": 2, "disagree": 0}, "on_each_pair's_order": {"agree": 1, "disagree": 0}, "mean_difference": 2.4, "mean_absolute_difference_as_percent_of_the_mean_size": 4.0, "mean_absolute_difference_in_changes_between_members_as_percent_of_their_mean_size": 0.6}, "ωB97M-V in C-PCM against ωB97M-V": {"on_each_member's_sign": {"agree": 2, "disagree": 0}, "on_each_pair's_order": {"agree": 1, "disagree": 0}, "mean_difference": 13.8, "mean_absolute_difference_as_percent_of_the_mean_size": 22.9, "mean_absolute_difference_in_changes_between_members_as_percent_of_their_mean_size": 9.5}}}, {"quantity": "the path's highest free energy above the separate reactants at 25 °C, in kJ/mol", "methods_and_checks": ["Each cluster is a free molecule, whose name gives the bond that breaks after a dash, or as atoms 1 and 2 of its SMILES, and one step's rate isn't a film's etch rate. The functionals' values are def2-TZVPD single points by PySCF 2.15.1, in SMD water unless another continuum is named, on B3LYP-D4's structures, which a learned potential proposed, and with B3LYP-D4's vibrations. Any CCSD(T) is Psi4 1.11's DLPNO, with MP2's correction to the basis limit and ωB97M-V's solvation. The separate reactants are the cluster alone, and the etchant with its waters, each at 1 mol/L but for water, which is pure. Every method's barrier is along the path whose top is the lowest found by ωB97M-V, though it may start from a minimum beside that path, and every method's highest free energy is on that same path, which needn't be the lowest by the other methods. These calculations missed their check against measurements. ωB97M-V's barriers are 13 kJ/mol (17%) off on average for molecules in water, and order 49 of 53 clearly different pairs rightly, but its differences are about as far off as the measured ones are large. Against films' etch rates it's 27 kJ/mol (30%) off for Si, Ge and their compounds, and 44 (54%) too low for metals' oxides. It orders only 24 of 35 clear pairs of films rightly, and wrongly makes nitride faster than silica in dilute HF, and Ge slower than Si in H₂O₂.", "The etchant's parts start together, and the cost of bringing them together from a dilute bath is left out."], "members": [{"member": "SiF₃–OSiH₃", "ωB97M-V": 24.9, "PBE0-D3(BJ)": 30.9, "r²SCAN-D4": 21.0, "LC-ωPBE-D3(BJ)": 27.5, "ωB97M-V in C-PCM": 38.7}, {"member": "Si(CH₃)₃–OSiH₃", "ωB97M-V": 91.9, "PBE0-D3(BJ)": 98.0, "r²SCAN-D4": 92.0, "LC-ωPBE-D3(BJ)": 94.5, "ωB97M-V in C-PCM": 108.7}], "agreement": {"margin": 4.0, "all methods": {"on_each_member's_sign": {"agree": 2, "disagree": 0}, "on_each_pair's_order": {"agree": 1, "disagree": 0}}, "PBE0-D3(BJ) against ωB97M-V": {"on_each_member's_sign": {"agree": 2, "disagree": 0}, "on_each_pair's_order": {"agree": 1, "disagree": 0}, "mean_difference": 6.05, "mean_absolute_difference_as_percent_of_the_mean_size": 10.4, "mean_absolute_difference_in_changes_between_members_as_percent_of_their_mean_size": 0.1}, "r²SCAN-D4 against ωB97M-V": {"on_each_member's_sign": {"agree": 2, "disagree": 0}, "on_each_pair's_order": {"agree": 1, "disagree": 0}, "mean_difference": -1.9, "mean_absolute_difference_as_percent_of_the_mean_size": 3.4, "mean_absolute_difference_in_changes_between_members_as_percent_of_their_mean_size": 6.0}, "LC-ωPBE-D3(BJ) against ωB97M-V": {"on_each_member's_sign": {"agree": 2, "disagree": 0}, "on_each_pair's_order": {"agree": 1, "disagree": 0}, "mean_difference": 2.6, "mean_absolute_difference_as_percent_of_the_mean_size": 4.5, "mean_absolute_difference_in_changes_between_members_as_percent_of_their_mean_size": 0.0}, "ωB97M-V in C-PCM against ωB97M-V": {"on_each_member's_sign": {"agree": 2, "disagree": 0}, "on_each_pair's_order": {"agree": 1, "disagree": 0}, "mean_difference": 15.3, "mean_absolute_difference_as_percent_of_the_mean_size": 26.2, "mean_absolute_difference_in_changes_between_members_as_percent_of_their_mean_size": 4.5}}}]}